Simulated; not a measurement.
{"formula": "Ra2LaTaO6", "space_group": "C2/m", "property": "effective masses", "method": {"name": "r²SCAN without spin–orbit coupling or phonons, as the bare bands' conductivity masses, averaged over each edge's carriers at 300 K", "program": "The DFT code and BoltzTraP2 26.3.1"}, "notes": ["A carrier's mass is the harmonic mean over directions.", "The distance to the next band is the least at one k-point, among the states within 0.1 eV of the edge.", "Coordinates of k are in the reciprocal axes of the conventional cell.", "The remaining notes are on the crystal's structure and ground state.", "Nearly all the compounds of Ra from which the hull is built are copies of like elements' compounds, so a missing competing phase is likelier than usual.", "In a wide-gap oxide of Ti, V, Nb, Ta, Mo or W, the gap in r²SCAN is typically 0 to 15% below the measured edge of absorption, by our tests."], "caution": "Some of these results are doubtful; see the notes after them.", "values": {"electron_mass_mₑ": 0.72, "electron_masses_by_direction_mₑ": {"along b": 0.54, "at 3° from c": 0.55, "at 3° from the normal to the bc plane": 1.9}, "electron_density_of_states_mass_mₑ": 1.4, "effective_density_of_conduction_states_at_300_K_per_cm3": 4e+19, "conduction_bottom_at": "zone-boundary point k = (1, 0, 0)", "distance_to_the_next_conduction_band_eV": 0.52, "hole_mass_mₑ": 3.3, "hole_masses_by_direction_mₑ": {"at 7° from the normal to the bc plane": 2.7, "at 7° from c": 3.5, "along b": 4.1}, "hole_density_of_states_mass_mₑ": 10, "effective_density_of_valence_states_at_300_K_per_cm3": 8e+20, "valence_top_at": "near k = (0.62, 0.37, −0.57)", "distance_to_the_next_valence_band_eV": 0.01}, "structure": {"cell": {"a": 10.705, "b": 6.178, "c": 6.212, "beta": 125.33}, "sites": [["Ra", "4i", 0.2493, 0, 0.7479], ["La", "2a", 0, 0, 0], ["Ta", "2d", 0, 0.5, 0.5], ["O", "4i", 0.2725, 0, 0.2321], ["O", "8j", 0.021, 0.271, 0.2943]], "relaxed_in": "r²SCAN", "starting_structure": "a guess, made by putting other elements into another crystal's structure, with its cell estimated from like compounds, by learned potentials and a fit to DFT's volumes"}, "ground_state": {"method": "r²SCAN", "program": "dft", "energy_above_hull_meV_per_atom": 0, "magnetic_order": "none"}, "notes_on_the_results": {"on_the_method": {"known_error": "We have no test on bands as narrow as its holes', whose masses depend strongly on the functional, and whose real carriers often hop as small polarons, while in our tests the electrons' masses of 12 semiconductors were 8% off HSE06's."}}, "run_times": {"this_property": ["r²SCAN single point with band energies, 2 runs (10 atoms, 60 k-points): 11 s (bands at 1 k-point) and 36 s (bands at 88 k-points) on 4 vCPUs (Intel Xeon).", "r²SCAN single point with band energies, 4 runs (10 atoms, 60 k-points): from 10 s (bands at 298 k-points) to 22 s (bands at 320 k-points) on 16 vCPUs, summing to 67 s.", "BoltzTraP2, band interpolation and Boltzmann transport (10 atoms, 9 bands, 612 irreducible k-points): 9 s on 4 vCPUs (AMD EPYC).", "Together these used 22 vCPU-minutes."]}}